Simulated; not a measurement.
{"formula": "ZnCm2(SO4)2(TeO3)2", "space_group": "P-1", "property": "magnetic ground state among collinear orders", "method": {"name": "r²SCAN", "program": "dft", "known_error": "On compounds of Ce, Yb and the actinides in our tests, it told rightly whether a magnet has a net moment or is an antiferromagnet in 29 of 41, and gave moments to 30 of 43 that have no magnetic order."}, "notes": ["The moments are spins alone, and a site's is that within a sphere whose radius is about 0.4 of its atom's shortest bond.", "The values with spin–orbit coupling rest on a further run, with no atom moved and the spins started along c. All the others leave it out.", "Nearly all the compounds of Cm from which the hull is built are copies of like elements' compounds, so a missing competing phase is likelier than usual.", "The gap in r²SCAN is typically 20 to 30% too narrow, by our tests.", "With spin–orbit coupling a gap in r²SCAN is usually too narrow, so it needn't be nearer the real one than the gap without."], "caution": "Some of these results are doubtful; see the notes after them.", "values": {"magnetic_order": "antiferromagnetic", "kind_of_order_is_decided_in_this_method": true, "net_moment_μB_per_formula_unit": 0.0, "site_moments_μB": {"Cm": [6.43, -6.43]}, "with_spin_orbit": {"sizes_of_spin_moments_μB": {"Cm": 6.26}}, "without_it_on_the_same_k_points": {"sizes_of_spin_moments_μB": {"Cm": 6.43}}, "list_of_orders": [{"order": "spins opposed in all of the Cm–Cm pairs at 3.91 Å, none at 4.30 Å, all at 5.33 Å and all at 6.97 Å", "energy_meV_per_magnetic_atom": -1.5}, {"order": "spins opposed in all of the Cm–Cm pairs at 3.91 Å, none at 4.30 Å, all at 5.33 Å and none at 6.97 Å", "energy_meV_per_magnetic_atom": -1.5}, {"order": "the ground state's order (spins opposed in all of the Cm–Cm pairs at 3.91 Å, all at 4.30 Å, none at 5.33 Å and all at 6.97 Å)", "energy_meV_per_magnetic_atom": -1.4}, {"order": "spins opposed in all of the Cm–Cm pairs at 3.91 Å, all at 4.30 Å, all at 5.33 Å and all at 6.97 Å", "energy_meV_per_magnetic_atom": -1.4}, {"order": "parallel spins", "energy_meV_per_magnetic_atom": 0}]}, "structure": {"cell": {"a": 5.328, "b": 7.966, "c": 8.228, "alpha": 64.04, "beta": 73.13, "gamma": 85.75}, "sites": [["Zn", "1a", 0, 0, 0], ["Cm", "2i", 0.0846, 0.2511, 0.5164], ["Te", "2i", 0.4828, 0.7323, 0.1556], ["S", "2i", 0.2322, 0.7516, 0.7551], ["O", "2i", 0.1005, 0.5915, 0.7615], ["O", "2i", 0.1234, 0.7746, 0.9294], ["O", "2i", 0.1822, 0.9192, 0.5902], ["O", "2i", 0.251, 0.9243, 0.1604], ["O", "2i", 0.2567, 0.5653, 0.3889], ["O", "2i", 0.2814, 0.191, 0.7556], ["O", "2i", 0.4833, 0.2715, 0.2755]], "relaxed_in": "r²SCAN", "starting_structure": "a guess, made by putting other elements into another crystal's structure, with its cell estimated from like compounds, by learned potentials and a fit to DFT's volumes"}, "ground_state": {"method": "r²SCAN", "program": "dft", "energy_above_hull_meV_per_atom": 0}, "notes_on_the_results": {"notes": ["By their coarse meshes of k-points, the list's energies can be several meV off.", "Spins are opposed in all of the Cm–Cm pairs at 3.91 Å and in all at 4.30 Å. The spins form alternating (010) layers, 3.6 Å apart.", "This is the lowest state found from 16 collinear starts. The list's distances and energies, per Cm, are from rougher runs with fewer k-points, on the structure relaxed from parallel spins. With the full k-points, and relaxed only where that promised a gain, this state lies 1.4 meV per Cm below parallel spins. Relaxing this order promised next to no gain, so its structure is the one to which the parallel start relaxed. The list leaves out further states, from −1.4 up."]}}